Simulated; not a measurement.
{"series": "Clusters of 6 atoms on bare wurtzite ZnO(10-10)", "what_changes": "the metal", "about": "These values are gathered from the members' own records, and the series may have further members that aren't given here. A pair of members is compared in the methods that have both. The methods disagree on it if two put it in opposite orders, each by more than any stated margin, and it's otherwise too close to tell if one is within that margin. Signs are counted likewise. A percentage is null where the mean size is within the margin. Agreement between methods doesn't show that they're right.", "quantities": [{"quantity": "heaped less flat, for the whole cluster (positive if flat is lower), in eV", "methods_and_checks": ["Slab DFT in our DFT code, on the lowest flat and heaped clusters that a search with learned potentials and DFT found. Each semilocal method relaxed those, and any hybrid's or VASP's values are single points. A positive binding is a gain. One that breaks or much stretches a bond of the slab counts as reacted, and is used only where no other was found, or where most clusters react. A cluster is heaped if an atom sits on top of others, or stands over 1.2 Å above one and clearly further from the slab, so an upright one counts. Any other is called flat, and can be tilted, puckered or even three-dimensional. Either may be a saddle. This method missed our own marks against measurements. In r²SCAN+rVV10, dimers' binding on metals had a median error of 47% (0.09 eV; always guessing the measured median gives 34%), too strong in 6 of 14, with the right sign in 10 of 11 changes over 0.1 eV. Lone atoms' binding, nearly all on metals, had a median error of 26% (0.53 eV; always guessing the measured median gives 15%), too strong in 21 of 26, with the right sign in 48 of 62 changes over 0.1 eV. Whether the flat cluster of six is the lower gave the observed wetting in 50 of 59 pairs, and wrongly said 'wets' in 9 and 'does not wet' in 0, while guessing that metals alone are wetted gets 50. No nitride, silica or passivated face was among these. The search can miss a form's lowest cluster, and the slab, its mesh or a sheet's cell can be too small. A search of twice the effort from another seed, on 25 random pairs whose surface mostly stays intact, ended over 0.1 eV lower for 8 of 129 structures and as much higher for 1 (by at most 1.2 eV, or 11% of that one's binding against free atoms). It found 6 forms that the first hadn't, and missed 3. With a denser mesh (and a metal one layer thicker) or a wider sheet, the binding per atom of 12 clusters of four against free atoms moved by at most 0.09 eV (2%). Heaped less flat moved by at most 0.11 eV (10% of its mean size), but for one case whose new search missed the lowest heap, by 2.0 eV."], "members": [{"member": "Ag", "r²SCAN+rVV10": 0.11, "PBEsol": -0.06, "rev-vdW-DF2": 0.06, "HSE06+D3(BJ)": -0.04}, {"member": "Au", "note": "Its own record lists doubts.", "r²SCAN+rVV10": -0.1, "PBEsol": -0.28, "rev-vdW-DF2": -0.12, "HSE06+D3(BJ)": -0.2}, {"member": "Co", "note": "Its flat form's atoms differ in height by 1.1 Å, so that form isn't a level layer. A reacted structure lies 0.3 eV lower in r²SCAN+rVV10. In PBEsol and rev-vdW-DF2 its lone adatom is another, from a wider search. Its own record lists doubts.", "r²SCAN+rVV10": 0.11, "PBEsol": -0.05, "rev-vdW-DF2": 0.03, "HSE06+D3(BJ)": 0.4}, {"member": "Cu", "r²SCAN+rVV10": 0.21, "PBEsol": 0.14, "rev-vdW-DF2": 0.15, "HSE06+D3(BJ)": 0.02}, {"member": "Fe", "note": "Its flat form's atoms differ in height by 1.0 Å, so that form isn't a level layer. A reacted structure lies 0.6 eV lower in r²SCAN+rVV10. In PBEsol and rev-vdW-DF2 its lone adatom is another, from a wider search. Its own record lists doubts.", "r²SCAN+rVV10": -0.05, "PBEsol": 0.08, "rev-vdW-DF2": 0.12, "HSE06+D3(BJ)": 0.15}, {"member": "Ir", "note": "Its flat form's atoms differ in height by 1.2 Å, so that form isn't a level layer. A reacted structure lies 1.6 eV lower in r²SCAN+rVV10. Its own record lists doubts.", "r²SCAN+rVV10": 0.06, "PBEsol": -0.18, "rev-vdW-DF2": 0.04, "HSE06+D3(BJ)": 0.03}, {"member": "Mn", "note": "Its flat form's atoms differ in height by 1.2 Å, so that form isn't a level layer. Its own record lists doubts.", "r²SCAN+rVV10": -0.02, "PBEsol": -0.09, "rev-vdW-DF2": -0.01, "HSE06+D3(BJ)": 0.1}, {"member": "Nb", "note": "Its flat form's atoms differ in height by 0.8 Å, so that form isn't a level layer. A reacted structure lies 2.8 eV lower in r²SCAN+rVV10. Its own record lists doubts.", "r²SCAN+rVV10": 0.02, "PBEsol": -0.67, "rev-vdW-DF2": -0.4, "HSE06+D3(BJ)": 0.32}, {"member": "Ni", "note": "Its own record lists doubts.", "r²SCAN+rVV10": 0.14, "PBEsol": -0.18, "rev-vdW-DF2": -0.12, "HSE06+D3(BJ)": 0.56}, {"member": "Pd", "note": "Its own record lists doubts.", "r²SCAN+rVV10": -0.26, "PBEsol": -0.33, "rev-vdW-DF2": -0.26, "HSE06+D3(BJ)": -0.34}, {"member": "Pt", "note": "Its own record lists doubts.", "r²SCAN+rVV10": -0.57, "PBEsol": -0.5, "rev-vdW-DF2": -0.56, "HSE06+D3(BJ)": -0.65}, {"member": "Re", "note": "A reacted structure lies 2.7 eV lower in r²SCAN+rVV10. Its own record lists doubts.", "r²SCAN+rVV10": -0.75, "rev-vdW-DF2": -1.28, "HSE06+D3(BJ)": 0.08}, {"member": "Rh", "note": "Its flat form's atoms differ in height by 1.0 Å, so that form isn't a level layer. Its own record lists doubts.", "r²SCAN+rVV10": -0.53, "PBEsol": -0.82, "rev-vdW-DF2": -0.54, "HSE06+D3(BJ)": -0.45}, {"member": "Ru", "note": "Its flat form's atoms differ in height by 1.1 Å, so that form isn't a level layer. In PBEsol its lone adatom is another, from a wider search. Its own record lists doubts.", "r²SCAN+rVV10": -0.56, "PBEsol": -1.16, "rev-vdW-DF2": -0.77, "HSE06+D3(BJ)": -0.5}, {"member": "Sb", "note": "Its flat form's atoms differ in height by 1.0 Å, so that form isn't a level layer. Its own record lists doubts.", "r²SCAN+rVV10": 0.01, "PBEsol": -0.03, "rev-vdW-DF2": 0.04, "HSE06+D3(BJ)": 0.01}, {"member": "W", "note": "Its flat form's atoms differ in height by 1.2 Å, so that form isn't a level layer. A reacted structure lies 2.4 eV lower in r²SCAN+rVV10. Its own record lists doubts.", "r²SCAN+rVV10": -0.76, "PBEsol": -1.78, "rev-vdW-DF2": -1.45, "HSE06+D3(BJ)": -0.41}, {"member": "Zn", "note": "Its own record lists doubts.", "r²SCAN+rVV10": 0.0, "PBEsol": 0.06, "rev-vdW-DF2": -0.01, "HSE06+D3(BJ)": 0.0}], "agreement": {"margin": 0.05, "all methods": {"on_each_member's_sign": {"agree": 6, "disagree": 6, "too_close_to_tell": 5}, "on_each_pair's_order": {"agree": 70, "disagree": 46, "too_close_to_tell": 20}}, "rev-vdW-DF2 against r²SCAN+rVV10": {"on_each_member's_sign": {"agree": 9, "disagree": 1, "too_close_to_tell": 7}, "on_each_pair's_order": {"agree": 96, "disagree": 12, "too_close_to_tell": 28}, "mean_difference": -0.126, "mean_absolute_difference_as_percent_of_the_mean_size": 60.6, "mean_absolute_difference_in_changes_between_members_as_percent_of_their_mean_size": 63.9}, "HSE06+D3(BJ) against r²SCAN+rVV10": {"on_each_member's_sign": {"agree": 8, "disagree": 1, "too_close_to_tell": 8}, "on_each_pair's_order": {"agree": 85, "disagree": 22, "too_close_to_tell": 29}, "mean_difference": 0.119, "mean_absolute_difference_as_percent_of_the_mean_size": 77.0, "mean_absolute_difference_in_changes_between_members_as_percent_of_their_mean_size": 77.3}, "PBEsol against r²SCAN+rVV10": {"on_each_member's_sign": {"agree": 7, "disagree": 3, "too_close_to_tell": 6}, "on_each_pair's_order": {"agree": 79, "disagree": 16, "too_close_to_tell": 25}, "mean_difference": -0.229, "mean_absolute_difference_as_percent_of_the_mean_size": 119.1, "mean_absolute_difference_in_changes_between_members_as_percent_of_their_mean_size": 99.2}}}, {"quantity": "binding per atom, against lone adatoms, in eV", "methods_and_checks": ["Slab DFT in our DFT code, on the lowest flat and heaped clusters that a search with learned potentials and DFT found. Each semilocal method relaxed those, and any hybrid's or VASP's values are single points. A positive binding is a gain. One that breaks or much stretches a bond of the slab counts as reacted, and is used only where no other was found, or where most clusters react. A cluster is heaped if an atom sits on top of others, or stands over 1.2 Å above one and clearly further from the slab, so an upright one counts. Any other is called flat, and can be tilted, puckered or even three-dimensional. Either may be a saddle. This method missed our own marks against measurements. In r²SCAN+rVV10, dimers' binding on metals had a median error of 47% (0.09 eV; always guessing the measured median gives 34%), too strong in 6 of 14, with the right sign in 10 of 11 changes over 0.1 eV. Lone atoms' binding, nearly all on metals, had a median error of 26% (0.53 eV; always guessing the measured median gives 15%), too strong in 21 of 26, with the right sign in 48 of 62 changes over 0.1 eV. Whether the flat cluster of six is the lower gave the observed wetting in 50 of 59 pairs, and wrongly said 'wets' in 9 and 'does not wet' in 0, while guessing that metals alone are wetted gets 50. No nitride, silica or passivated face was among these. The search can miss a form's lowest cluster, and the slab, its mesh or a sheet's cell can be too small. A search of twice the effort from another seed, on 25 random pairs whose surface mostly stays intact, ended over 0.1 eV lower for 8 of 129 structures and as much higher for 1 (by at most 1.2 eV, or 11% of that one's binding against free atoms). It found 6 forms that the first hadn't, and missed 3. With a denser mesh (and a metal one layer thicker) or a wider sheet, the binding per atom of 12 clusters of four against free atoms moved by at most 0.09 eV (2%). Heaped less flat moved by at most 0.11 eV (10% of its mean size), but for one case whose new search missed the lowest heap, by 2.0 eV."], "members": [{"member": "Ag", "r²SCAN+rVV10": 0.93, "PBEsol": 0.99, "rev-vdW-DF2": 0.85, "HSE06+D3(BJ)": 0.91}, {"member": "Au", "note": "Its own record lists doubts.", "r²SCAN+rVV10": 1.11, "PBEsol": 1.25, "rev-vdW-DF2": 1.07, "HSE06+D3(BJ)": 1.15}, {"member": "Co", "note": "Its flat form's atoms differ in height by 1.1 Å, so that form isn't a level layer. A reacted structure lies 0.3 eV lower in r²SCAN+rVV10. In PBEsol and rev-vdW-DF2 its lone adatom is another, from a wider search. Its own record lists doubts.", "r²SCAN+rVV10": 0.88, "PBEsol": 1.0, "rev-vdW-DF2": 0.97, "HSE06+D3(BJ)": 0.51}, {"member": "Cu", "r²SCAN+rVV10": 0.96, "PBEsol": 1.07, "rev-vdW-DF2": 0.89, "HSE06+D3(BJ)": 0.88}, {"member": "Fe", "note": "Its flat form's atoms differ in height by 1.0 Å, so that form isn't a level layer. A reacted structure lies 0.6 eV lower in r²SCAN+rVV10. In PBEsol and rev-vdW-DF2 its lone adatom is another, from a wider search. Its own record lists doubts.", "r²SCAN+rVV10": 0.74, "PBEsol": 0.91, "rev-vdW-DF2": 0.87, "HSE06+D3(BJ)": 0.28}, {"member": "Ir", "note": "Its flat form's atoms differ in height by 1.2 Å, so that form isn't a level layer. A reacted structure lies 1.6 eV lower in r²SCAN+rVV10. Its own record lists doubts.", "r²SCAN+rVV10": 2.36, "PBEsol": 2.78, "rev-vdW-DF2": 2.51, "HSE06+D3(BJ)": 2.07}, {"member": "Mn", "note": "Its flat form's atoms differ in height by 1.2 Å, so that form isn't a level layer. Its own record lists doubts.", "r²SCAN+rVV10": 0.22, "PBEsol": 0.28, "rev-vdW-DF2": 0.13, "HSE06+D3(BJ)": 0.25}, {"member": "Nb", "note": "Its flat form's atoms differ in height by 0.8 Å, so that form isn't a level layer. A reacted structure lies 2.8 eV lower in r²SCAN+rVV10. Its own record lists doubts.", "r²SCAN+rVV10": 1.58, "PBEsol": 2.04, "rev-vdW-DF2": 1.71, "HSE06+D3(BJ)": 1.64}, {"member": "Ni", "note": "Its own record lists doubts.", "r²SCAN+rVV10": 0.89, "PBEsol": 1.06, "rev-vdW-DF2": 0.97, "HSE06+D3(BJ)": 0.74}, {"member": "Pd", "note": "Its own record lists doubts.", "r²SCAN+rVV10": 0.94, "PBEsol": 1.05, "rev-vdW-DF2": 0.88, "HSE06+D3(BJ)": 0.73}, {"member": "Pt", "note": "Its own record lists doubts.", "r²SCAN+rVV10": 1.5, "PBEsol": 1.65, "rev-vdW-DF2": 1.45, "HSE06+D3(BJ)": 1.35}, {"member": "Re", "note": "A reacted structure lies 2.7 eV lower in r²SCAN+rVV10. Its own record lists doubts.", "r²SCAN+rVV10": 3.02, "PBEsol": 3.97, "rev-vdW-DF2": 3.61, "HSE06+D3(BJ)": 2.6}, {"member": "Rh", "note": "Its flat form's atoms differ in height by 1.0 Å, so that form isn't a level layer. Its own record lists doubts.", "r²SCAN+rVV10": 1.53, "PBEsol": 1.88, "rev-vdW-DF2": 1.68, "HSE06+D3(BJ)": 1.19}, {"member": "Ru", "note": "Its flat form's atoms differ in height by 1.1 Å, so that form isn't a level layer. In PBEsol its lone adatom is another, from a wider search. Its own record lists doubts.", "r²SCAN+rVV10": 2.04, "PBEsol": 2.87, "rev-vdW-DF2": 2.61, "HSE06+D3(BJ)": 1.68}, {"member": "Sb", "note": "Its flat form's atoms differ in height by 1.0 Å, so that form isn't a level layer. Its own record lists doubts.", "r²SCAN+rVV10": 1.0, "PBEsol": 1.17, "rev-vdW-DF2": 1.01, "HSE06+D3(BJ)": 1.1}, {"member": "W", "note": "Its flat form's atoms differ in height by 1.2 Å, so that form isn't a level layer. A reacted structure lies 2.4 eV lower in r²SCAN+rVV10. Its own record lists doubts.", "r²SCAN+rVV10": 2.88, "PBEsol": 3.68, "rev-vdW-DF2": 3.33, "HSE06+D3(BJ)": 2.65}, {"member": "Zn", "note": "Its own record lists doubts.", "r²SCAN+rVV10": 0.12, "PBEsol": 0.16, "rev-vdW-DF2": 0.01, "HSE06+D3(BJ)": 0.09}], "agreement": {"margin": 0.04, "all methods": {"on_each_member's_sign": {"agree": 16, "disagree": 0, "too_close_to_tell": 1}, "on_each_pair's_order": {"agree": 113, "disagree": 10, "too_close_to_tell": 13}}, "PBEsol against r²SCAN+rVV10": {"on_each_member's_sign": {"agree": 17, "disagree": 0}, "on_each_pair's_order": {"agree": 125, "disagree": 1, "too_close_to_tell": 10}, "mean_difference": 0.301, "mean_absolute_difference_as_percent_of_the_mean_size": 22.5, "mean_absolute_difference_in_changes_between_members_as_percent_of_their_mean_size": 33.0}, "rev-vdW-DF2 against r²SCAN+rVV10": {"on_each_member's_sign": {"agree": 16, "disagree": 0, "too_close_to_tell": 1}, "on_each_pair's_order": {"agree": 117, "disagree": 6, "too_close_to_tell": 13}, "mean_difference": 0.109, "mean_absolute_difference_as_percent_of_the_mean_size": 12.6, "mean_absolute_difference_in_changes_between_members_as_percent_of_their_mean_size": 25.8}, "HSE06+D3(BJ) against r²SCAN+rVV10": {"on_each_member's_sign": {"agree": 17, "disagree": 0}, "on_each_pair's_order": {"agree": 124, "disagree": 1, "too_close_to_tell": 11}, "mean_difference": -0.169, "mean_absolute_difference_as_percent_of_the_mean_size": 14.7, "mean_absolute_difference_in_changes_between_members_as_percent_of_their_mean_size": 23.2}}}, {"quantity": "energy per atom over the bulk metal, in eV", "methods_and_checks": ["Slab DFT in our DFT code, on the lowest flat and heaped clusters that a search with learned potentials and DFT found. Each semilocal method relaxed those, and any hybrid's or VASP's values are single points. A positive binding is a gain. One that breaks or much stretches a bond of the slab counts as reacted, and is used only where no other was found, or where most clusters react. A cluster is heaped if an atom sits on top of others, or stands over 1.2 Å above one and clearly further from the slab, so an upright one counts. Any other is called flat, and can be tilted, puckered or even three-dimensional. Either may be a saddle. This method missed our own marks against measurements. In r²SCAN+rVV10, dimers' binding on metals had a median error of 47% (0.09 eV; always guessing the measured median gives 34%), too strong in 6 of 14, with the right sign in 10 of 11 changes over 0.1 eV. Lone atoms' binding, nearly all on metals, had a median error of 26% (0.53 eV; always guessing the measured median gives 15%), too strong in 21 of 26, with the right sign in 48 of 62 changes over 0.1 eV. Whether the flat cluster of six is the lower gave the observed wetting in 50 of 59 pairs, and wrongly said 'wets' in 9 and 'does not wet' in 0, while guessing that metals alone are wetted gets 50. No nitride, silica or passivated face was among these. The search can miss a form's lowest cluster, and the slab, its mesh or a sheet's cell can be too small. A search of twice the effort from another seed, on 25 random pairs whose surface mostly stays intact, ended over 0.1 eV lower for 8 of 129 structures and as much higher for 1 (by at most 1.2 eV, or 11% of that one's binding against free atoms). It found 6 forms that the first hadn't, and missed 3. With a denser mesh (and a metal one layer thicker) or a wider sheet, the binding per atom of 12 clusters of four against free atoms moved by at most 0.09 eV (2%). Heaped less flat moved by at most 0.11 eV (10% of its mean size), but for one case whose new search missed the lowest heap, by 2.0 eV."], "members": [{"member": "Ag", "r²SCAN+rVV10": 0.88, "PBEsol": 0.91, "rev-vdW-DF2": 0.77}, {"member": "Au", "note": "Its own record lists doubts.", "r²SCAN+rVV10": 0.94, "PBEsol": 0.96, "rev-vdW-DF2": 0.82}, {"member": "Co", "note": "Its flat form's atoms differ in height by 1.1 Å, so that form isn't a level layer. A reacted structure lies 0.3 eV lower in r²SCAN+rVV10. In PBEsol and rev-vdW-DF2 its lone adatom is another, from a wider search. Its own record lists doubts.", "r²SCAN+rVV10": 1.54, "PBEsol": 1.79, "rev-vdW-DF2": 1.61}, {"member": "Cu", "r²SCAN+rVV10": 1.07, "PBEsol": 1.08, "rev-vdW-DF2": 0.92}, {"member": "Fe", "note": "Its flat form's atoms differ in height by 1.0 Å, so that form isn't a level layer. A reacted structure lies 0.6 eV lower in r²SCAN+rVV10. In PBEsol and rev-vdW-DF2 its lone adatom is another, from a wider search. Its own record lists doubts.", "r²SCAN+rVV10": 1.52, "PBEsol": 1.73, "rev-vdW-DF2": 1.53}, {"member": "Ir", "note": "Its flat form's atoms differ in height by 1.2 Å, so that form isn't a level layer. A reacted structure lies 1.6 eV lower in r²SCAN+rVV10. Its own record lists doubts.", "r²SCAN+rVV10": 2.46, "PBEsol": 2.52, "rev-vdW-DF2": 2.33}, {"member": "Nb", "note": "Its flat form's atoms differ in height by 0.8 Å, so that form isn't a level layer. A reacted structure lies 2.8 eV lower in r²SCAN+rVV10. Its own record lists doubts.", "r²SCAN+rVV10": 1.75, "PBEsol": 1.74, "rev-vdW-DF2": 1.62}, {"member": "Ni", "note": "Its own record lists doubts.", "r²SCAN+rVV10": 1.4, "PBEsol": 1.55, "rev-vdW-DF2": 1.38}, {"member": "Pd", "note": "Its own record lists doubts.", "r²SCAN+rVV10": 1.28, "PBEsol": 1.32, "rev-vdW-DF2": 1.19}, {"member": "Pt", "note": "Its own record lists doubts.", "r²SCAN+rVV10": 1.52, "PBEsol": 1.61, "rev-vdW-DF2": 1.44}, {"member": "Re", "note": "A reacted structure lies 2.7 eV lower in r²SCAN+rVV10. Its own record lists doubts.", "r²SCAN+rVV10": 2.79, "PBEsol": 2.76, "rev-vdW-DF2": 2.59}, {"member": "Rh", "note": "Its flat form's atoms differ in height by 1.0 Å, so that form isn't a level layer. Its own record lists doubts.", "r²SCAN+rVV10": 1.91, "PBEsol": 2.04, "rev-vdW-DF2": 1.88}, {"member": "Ru", "note": "Its flat form's atoms differ in height by 1.1 Å, so that form isn't a level layer. In PBEsol its lone adatom is another, from a wider search. Its own record lists doubts.", "r²SCAN+rVV10": 2.28, "PBEsol": 2.32, "rev-vdW-DF2": 2.17}, {"member": "W", "note": "Its flat form's atoms differ in height by 1.2 Å, so that form isn't a level layer. A reacted structure lies 2.4 eV lower in r²SCAN+rVV10. Its own record lists doubts.", "r²SCAN+rVV10": 2.74, "PBEsol": 2.6, "rev-vdW-DF2": 2.43}, {"member": "Zn", "note": "Its own record lists doubts.", "r²SCAN+rVV10": 0.48, "PBEsol": 0.51, "rev-vdW-DF2": 0.3}], "agreement": {"margin": 0.04, "all methods": {"on_each_member's_sign": {"agree": 15, "disagree": 0}, "on_each_pair's_order": {"agree": 100, "disagree": 1, "too_close_to_tell": 4}}, "PBEsol against r²SCAN+rVV10": {"on_each_member's_sign": {"agree": 15, "disagree": 0}, "on_each_pair's_order": {"agree": 100, "disagree": 1, "too_close_to_tell": 4}, "mean_difference": 0.0587, "mean_absolute_difference_as_percent_of_the_mean_size": 5.0, "mean_absolute_difference_in_changes_between_members_as_percent_of_their_mean_size": 13.5}, "rev-vdW-DF2 against r²SCAN+rVV10": {"on_each_member's_sign": {"agree": 15, "disagree": 0}, "on_each_pair's_order": {"agree": 101, "disagree": 0, "too_close_to_tell": 4}, "mean_difference": -0.105, "mean_absolute_difference_as_percent_of_the_mean_size": 7.1, "mean_absolute_difference_in_changes_between_members_as_percent_of_their_mean_size": 12.8}}}]}